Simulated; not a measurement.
{"property": "nucleation of a metal on a surface: a small cluster, flat against heaped", "metal": "W", "atoms": 4, "substrate": "monolayer WSe₂", "series": ["W clusters on monolayer WSe₂, by the number of atoms", "Clusters of 4 atoms on monolayer WSe₂, by the metal", "Clusters of 4 W atoms, by the substrate"], "slab": "It's one free-standing layer. Its cell has 48 atoms.", "method": "Plane-wave PAW DFT, with a dipole correction, a 2×2 k-mesh and 0.03 eV of Gaussian smearing, from which the energies are extrapolated to none. r²SCAN+rVV10 (cutoff 450 eV) chose the structures. PBEsol (420 eV) and rev-vdW-DF2 (420 eV) relaxed those again wherever they give a value, with no wider search. Each of these has its own lattice constant. HSE06+D3(BJ) (420 eV) gives single points on r²SCAN+rVV10's structures. In the DFT code each final energy had a search for lower electronic states with collinear spins, which doesn't try every magnetic order. There is no spin–orbit, zero-point or thermal term, and no vibrations were calculated. The free atom is in each method's lowest state, which needn't be the real atom's.", "search": "The learned potentials PET-MAD-S v1.6.0 and PET-OMat-S v1.0.0 (with D3) and a third one relaxed 450 random, grown and altered starts, and any that split or came within 4.3 Å of its periodic image was dropped. r²SCAN+rVV10 at 450 eV on a 1×1 k-mesh shifted off Γ began to relax 16 of their low structures, and went on with 7, of which 2 had the full settings. A potential also chose some of the relaxations' steps, but every structure here ends on DFT's own forces (at most 0.06 eV/Å, or 0.08 in the other relaxed methods).", "definitions": "A cluster is heaped if an atom sits on top of others, or stands over 1.2 Å above one and clearly further from the slab, so an upright one counts. Any other is called flat, and can be tilted, puckered or even three-dimensional. Either may be a saddle. One under which a bond of the slab has parted counts apart, as reacted. Reactions, alloying and defects weren't searched for. But for their difference, the energies are of the lower of flat and heaped, and a positive binding is a gain.", "known_errors": "This method missed our own marks against measurements. In r²SCAN+rVV10, dimers' binding on metals had a median error of 47% (0.09 eV; always guessing the measured median gives 34%), too strong in 6 of 14, with the right sign in 10 of 11 changes over 0.1 eV. Lone atoms' binding, nearly all on metals, had a median error of 26% (0.53 eV; always guessing the measured median gives 15%), too strong in 21 of 26, with the right sign in 48 of 62 changes over 0.1 eV. Whether the flat cluster of six is the lower gave the observed wetting in 50 of 59 pairs, and wrongly said 'wets' in 9 and 'does not wet' in 0, while guessing that metals alone are wetted gets 50. No nitride, silica or passivated face was among these. A search of twice the effort from another seed, on 25 random pairs of this sort, ended over 0.1 eV lower for 8 of 129 structures and as much higher for 1 (by at most 1.2 eV, or 11% of that one's binding against free atoms). It found 6 forms that the first hadn't, and missed 3. With a denser mesh (and a metal one layer thicker) or a wider sheet, the binding per atom of 12 clusters of four against free atoms moved by at most 0.09 eV (2%). Heaped less flat moved by at most 0.11 eV (10% of its mean size), but for one case whose new search missed the lowest heap, by 2.0 eV.", "doubts": ["Some of these results are doubtful; see the notes after them."], "energies_eV": {"heaped less flat, for the whole cluster (positive if flat is lower)": {"r²SCAN+rVV10": -0.75, "PBEsol": -1.16, "rev-vdW-DF2": -0.85, "HSE06+D3(BJ)": -0.64}, "binding per atom, against lone adatoms": {"r²SCAN+rVV10": 2.98, "HSE06+D3(BJ)": 2.76}, "binding of the last atom, against a lone adatom": {"r²SCAN+rVV10": 4.85}, "energy per atom over the bulk metal": {"r²SCAN+rVV10": 4.19, "PBEsol": 3.98, "rev-vdW-DF2": 3.85}, "binding per atom, against free atoms": {"r²SCAN+rVV10": 4.16, "PBEsol": 5.16, "rev-vdW-DF2": 4.88, "HSE06+D3(BJ)": 4.15}, "binding against two clusters, of 2 and 2 atoms": {"r²SCAN+rVV10": 5.87, "PBEsol": 6.5, "rev-vdW-DF2": 5.88, "HSE06+D3(BJ)": 5.47}}, "agreement_on_the_sign": {"heaped less flat, for the whole cluster (positive if flat is lower)": "all 4 methods agree", "binding per atom, against lone adatoms": "all 4 methods agree"}, "structures_in_r²SCAN+rVV10": {"surface_cell_ang": [[13.2, 0.0], [6.6, 11.43]], "flat": {"shape": "planar", "raised_atoms": 0, "distances_between_neighbours_ang": [2.32, 2.32, 2.32, 2.32, 2.72], "each_atom's_nearest_in_the_slab_ang": ["Se 2.53", "Se 2.53", "Se 2.72", "Se 2.68"], "heights_over_the_clean_slab's_highest_atom_but_H_ang": [2.45, 2.45, 2.6, 2.56], "largest_move_of_a_slab_atom_but_H_ang": 0.08, "bader_charge_e": 0.76, "atoms'_Hirshfeld_moments_muB": [0.8, 0.8, -0.1, -0.3], "moment_of_the_cell_muB": 2.0, "highest_filled_and_lowest_empty_level_on_the_mesh_from_the_vacuum_eV": [-4.12, -3.87], "binding_within_the_cluster_lifted_off_and_frozen_eV": 13.03, "binding_of_that_frozen_cluster_to_the_slab_eV": 2.87, "distance_to_its_periodic_image_ang": 10.1, "atoms_from_its_middle_ang": ["W 0.68 -1.18 -0.07", "W -0.68 1.18 -0.07", "W -1.62 -0.94 0.09", "W 1.63 0.94 0.04"], "nearest_slab_atoms_ang": ["Se 0.84 -1.47 -2.57", "Se -0.85 1.46 -2.57", "Se 2.41 1.39 -2.48", "Se -2.44 -1.41 -2.47"]}, "heaped": {"shape": "three-dimensional", "raised_atoms": 2, "distances_between_neighbours_ang": [2.28, 2.44, 2.44, 2.48, 2.48, 2.82], "each_atom's_nearest_in_the_slab_ang": ["Se 3.41", "Se 2.43, Se 2.53, Se 2.63", "Se 2.43, Se 2.53, Se 2.63", "Se 3.57"], "heights_over_the_clean_slab's_highest_atom_but_H_ang": [3.39, 1.61, 1.61, 3.12], "largest_move_of_a_slab_atom_but_H_ang": 0.18, "bader_charge_e": 1.11, "atoms'_Hirshfeld_moments_muB": [0.0, 0.0, 0.0, 0.0], "moment_of_the_cell_muB": 0.0, "highest_filled_and_lowest_empty_level_on_the_mesh_from_the_vacuum_eV": [-3.8, -3.37], "binding_within_the_cluster_lifted_off_and_frozen_eV": 12.68, "binding_of_that_frozen_cluster_to_the_slab_eV": 3.96, "distance_to_its_periodic_image_ang": 10.4, "atoms_from_its_middle_ang": ["W -0.88 -0.51 0.95", "W 0.60 -1.28 -0.82", "W -0.81 1.16 -0.82", "W 1.08 0.63 0.69"], "nearest_slab_atoms_ang": ["Se -1.08 -0.62 -2.45", "Se 0.76 2.37 -2.41", "Se 2.43 -0.53 -2.41", "Se -2.58 2.35 -2.35", "Se 0.74 -3.41 -2.35", "W -0.92 1.42 -4.10", "W 0.77 -1.51 -4.10"]}}, "states_in_HSE06+D3(BJ)": {"flat": {"moment_of_the_cell_muB": 2.0, "highest_filled_and_lowest_empty_level_on_the_mesh_from_the_vacuum_eV": [-4.06, -3.63]}, "heaped": {"moment_of_the_cell_muB": 0.0, "highest_filled_and_lowest_empty_level_on_the_mesh_from_the_vacuum_eV": [-3.87, -3.13]}, "clean slab": {"band_edges_from_the_vacuum_on_a_3x3_mesh_through_Gamma_eV": [-5.48, -3.44]}, "D3's_part_of_heaped_less_flat_which_can_jump_with_coordination_eV": 0.19}, "lone_adatom": {"binding_against_the_free_atom_eV": {"r²SCAN+rVV10": 1.18, "HSE06+D3(BJ)": 1.39}, "in_r²SCAN+rVV10": {"each_atom's_nearest_in_the_slab_ang": ["Se 2.58, Se 2.58, Se 2.58"], "heights_over_the_clean_slab's_highest_atom_but_H_ang": [1.69], "largest_move_of_a_slab_atom_but_H_ang": 0.11, "bader_charge_e": 0.42, "atoms'_Hirshfeld_moments_muB": [4.3], "moment_of_the_cell_muB": 6.0, "highest_filled_and_lowest_empty_level_on_the_mesh_from_the_vacuum_eV": [-4.69, -3.78]}}, "free_atom's_unpaired_electrons": {"r²SCAN+rVV10": 6.0, "PBEsol": 6.0, "rev-vdW-DF2": 6.0, "HSE06+D3(BJ)": 6.0}, "bulk_metal_cohesive_energy_eV": {"r²SCAN+rVV10": 8.35, "PBEsol": 9.14, "rev-vdW-DF2": 8.73}, "clean_slab_in_r²SCAN+rVV10": {"band_edges_from_the_vacuum_on_a_3x3_mesh_through_Gamma_eV": [-5.35, -3.64]}, "other_runs": "Those of the lone adatom, the clean slab and the other references are in this pair's record of two atoms, and each smaller cluster's in its own.", "notes_on_the_results": {"doubts": ["With 1 and 2 W a reacted structure lies lower in r²SCAN+rVV10, so the intact ones that the energies use are only metastable.", "The program questioned the state or energy of the heaped cluster in HSE06+D3(BJ) (dispersion_reference_change)."]}, "run_times": ["relaxations with a learned potential, and not DFT, 5 runs (52 atoms): 1 to 14 s each on one shared H100.", "search for a cluster's structures on the learned potential PET-MAD-S v1.6.0 (52 atoms): 246 s on 8 vCPUs (AMD EPYC).", "search for a cluster's structures on the learned potential PET-OMat-S v1.0.0 (52 atoms): 148 s on 8 vCPUs (Intel Xeon).", "r²SCAN+rVV10 points of a first look at a cluster, in the DFT code, 12 runs (52 atoms): 177 to 470 s each on 8 vCPUs (AMD EPYC).", "r²SCAN+rVV10 points of a first look at a cluster (first steps chosen on PET-MAD-S v1.6.0, corrected to them), in the DFT code, 2 runs (52 atoms): 171 to 271 s each on 8 vCPUs (AMD EPYC).", "r²SCAN+rVV10 points of a first look at a cluster (first steps chosen on PET-OMat-S v1.0.0, corrected to them), in the DFT code, 2 runs (52 atoms): 263 to 565 s each on 8 vCPUs (AMD EPYC, Intel Xeon).", "r²SCAN+rVV10 points that relax a cluster (first steps chosen on PET-MAD-S v1.6.0, corrected to them), in the DFT code (52 atoms): 55 s on 8 vCPUs (AMD EPYC).", "r²SCAN+rVV10 points that relax a cluster, in the DFT code, 5 runs (52 atoms): 85 to 675 s each on 8 vCPUs (AMD EPYC).", "r²SCAN+rVV10 points that relax a cluster (first steps chosen on PET-OMat-S v1.0.0, corrected to them), in the DFT code (52 atoms): 119 s on 8 vCPUs (AMD EPYC).", "r²SCAN+rVV10 points that relax a cluster, with the search for lower states (first steps chosen on PET-MAD-S v1.6.0, corrected to them), in the DFT code (52 atoms): 499 s on 16 vCPUs (AMD EPYC).", "r²SCAN+rVV10 points that relax a cluster, with the search for lower states, in the DFT code (52 atoms): 237 s on 16 vCPUs (AMD EPYC).", "PBEsol points that relax a cluster, with the search for lower states (first steps chosen on PET-MAD-S v1.6.0, corrected to them), in the DFT code (52 atoms): 176 s on 16 vCPUs (AMD EPYC).", "rev-vdW-DF2 points that relax a cluster, with the search for lower states (first steps chosen on PET-MAD-S v1.6.0, corrected to them), in the DFT code (52 atoms): 157 s on 16 vCPUs (AMD EPYC).", "HSE06+D3(BJ) single point of a cluster on its slab, with the search for lower states, in the DFT code, 2 runs (52 atoms): 58 to 120 s each on one H200.", "r²SCAN+rVV10 single points of a cluster lifted off its slab, with the search for lower states, in the DFT code, 2 runs (4 atoms): 128 to 197 s each on 8 vCPUs (AMD EPYC).", "PBEsol points that relax a cluster, with the search for lower states, in the DFT code (52 atoms): 128 s on 16 vCPUs (AMD EPYC).", "rev-vdW-DF2 points that relax a cluster, with the search for lower states, in the DFT code (52 atoms): 119 s on 16 vCPUs (AMD EPYC)."]}